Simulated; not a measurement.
{"material": "P6₃/mmc Ti₃Al(0001) on Fm-3m CaF₂(111)", "family": "metals on semiconductors and insulators", "design": {"substrate": "CaF2", "film": "Ti3Al", "fit": 1}, "method": "One abrupt interface between two stoichiometric slabs in vacuum, at 0 K, with the film strained to the substrate. Indices are on the axes of each space group's standard setting. Each crystal was relaxed beforehand in r²SCAN+rVV10 in VASP. The learned potential PET-MAD ranked its faces and endings, and with D3 chose the arrangement, and but for magnetic metals and some other magnets set the film's thinning and inner displacements and each slab's far face, which DFT holds as they are. r²SCAN+rVV10 in our DFT code (PAW, 480 eV, dipole correction) relaxed up to 6 Å on each side of the interface, and the same atoms of each slab alone, for up to three pairs of endings. The values are those of the pair with the highest work of separation less the cost of its two cuts, which is the potential's less what the bare slabs gain in DFT. Band edges are those of the unstrained bulk crystals in HSE06, plus any spin–orbit shift from r²SCAN in VASP, lined up by the atoms' potentials in each slab's middle, and followed to the interface along any field there.", "check_against_measurements": {"summary": "The barriers were compared with published measurements on 249 pairs, whatever face was measured and with a pair's two barriers related by its measured gap, and were 0.45 eV off for electrons and 0.53 for holes (root mean square), with the largest misses on wide gaps. Their differences between two substrates under one metal beat predicting none, though for electrons only narrowly without the gaps of over 5 eV, but those between two metals on one substrate didn't: they were 0.44 eV off against 0.38, though 70% of those measured at 0.2 eV or more had the right sign. The works were compared with those of 62 pairs, mostly from liquid drops on ceramics or glass and then raised by 28% (the median by which the solid metals' calculated surface energies exceed their liquids' measured surface tensions), and were 0.76 J/m² too high on average, most of all on nitrides, SiC and diamond, and their differences were worse than predicting none (1.04 against 0.54 J/m²). The dipole is unchecked. Where two metals' barriers were calculated to differ by 0.65 eV or more, the measured difference was typically a third of that, so a ranking of metals is the calculation's, and may not hold in real contacts. The 25 electron barriers that were calculated at 0.6 eV or less, with 1.5 eV or more for holes, were 0.5 eV too low on average. About a fifth of the library was added after this comparison: most of its magnets, ordered alloys and semimetals, every crystal of over 24 atoms, and those with Pr, Nd or a noble gas. Eleven electron barriers with those metals, seven of them Cr's, were then 0.77 eV off, or 0.43 without Cr on BN, which was 2.2 eV too low. Three more were stopped unfinished.", "properties": {"electron barrier": {"bar": "missed, with an error in a change of substrate of 0.63 eV, against a bar of 0.40 and 1.31 for predicting no change", "least_change_taken_as_resolved": "0.65 eV"}, "hole barrier": {"bar": "missed, with an error in a change of substrate of 0.80 eV, against a bar of 0.40 and 1.71 for predicting no change", "least_change_taken_as_resolved": "0.8 eV"}}, "failed": {"a barrier's change between two metals on one substrate": "an error of 0.44 eV, against a bar of 0.40 and 0.38 for predicting no change", "work of separation": "an error in a change of 1.04 J/m², against a bar of 0.45 and 0.54 for predicting no change"}}, "known_limit": "Against measurements of liquid metals on crystals with a gap, this method's works of separation did worse than predicting no change. They are those of ideal, clean faces, and can be many times the measured ones, above all on diamond, SiC and nitrides. Our DFT code often warns that a k-mesh, which is shifted off Γ, lacks the crystal's symmetry. For 107 bulk crystals with that warning, the HSE06 gaps were within 0.1 eV of VASP's. Its effect on the slabs is untested.", "warnings": ["Nothing tests how far the two crystals would react in time, or whether this interface could be grown. Other faces, endings or oxygen contents can give very different values."], "caution": "Some of these results are doubtful; see the notes after them.", "substrate": {"formula": "CaF2", "space_group": "Fm-3m", "lattice_lengths_A": [5.427, 5.427, 5.427], "face": "(111)", "cells_in_the_ending": 1, "outer_planes_before_relaxing": "F, Ca at 0.8 Å, F at 1.6 Å", "on_the_relaxed_bare_face": "each element's outermost atom lies at a depth of 0.0 Å for F and 0.8 Å for Ca", "hse06_gap_eV": 9.49, "r2scan_rvv10_gap_without_spin_orbit_coupling_eV": 7.94, "spin_orbit_coupling_included": false, "bare_ionisation_energy_eV": 9.66, "bare_electron_affinity_eV": 0.16}, "film": {"formula": "Ti3Al", "space_group": "P6_3/mmc", "lattice_lengths_A": [5.74, 5.74, 4.624], "face": "(0001)", "cells_in_the_ending": 1, "outer_planes_before_relaxing": "Ti₃Al, Ti₃Al at 2.3 Å", "on_the_relaxed_bare_face": "each element's outermost atom lies at a depth of 0.0 Å for Al and 0.1 Å for Ti", "note": "The lattice lengths are the unstrained crystal's, and the bare levels the strained film's.", "bare_work_function_eV": 4.27}, "fit": "3 cells of Ti₃Al(0001) on 7 of CaF₂(111), with [01-10] along [2-31], in 89.3 Å² and 186 atoms; the film is strained by +2.1% and +2.1% in the plane and −1.1% along its normal", "values": {"electron_barrier_eV": 2.42, "hole_barrier_eV": 7.08, "work_of_separation_J_per_m2": 0.96, "shortest_distance_across_A": 2.09, "interface_dipole_eV": 1.69}, "standard_errors": {}, "definitions": {"electron_barrier_eV": "The substrate's conduction edge less the Fermi level.", "hole_barrier_eV": "The Fermi level less the substrate's valence edge.", "work_of_separation_J_per_m2": "The energy to part the interface into two relaxed slabs, with the film still strained.", "shortest_distance_across_A": "The shortest distance between an atom of the substrate and one of the film.", "interface_dipole_eV": "How far joining raises the film's levels against the substrate's, from where a common vacuum level puts them."}, "search": ["the learned potential PET-MAD, with D3's dispersion, relaxed 32 placings, and has a work of separation of 1.33 J/m² for this one", "CaF₂ ends, before relaxing and in one cell of its face, in F, Ca at 0.8 Å, F at 1.6 Å", "Ti₃Al ends, before relaxing and in one cell of its face, in Ti₃Al, Ti₃Al at 2.3 Å"], "other_endings": [], "bonding": "shortest distance across 2.09 Å (Ti–F, the film's atom first); contacts within 1.17 times their covalent radii and 0.7 Å of both atoms' shortest: Ti–F 10.1 per nm² at 2.09–2.22 Å, Al–Ca 3.4 per nm² at 3.28–3.31 Å", "structure": {"cell_A": [[-1.919, 9.97, 0.0], [-7.675, -6.647, 0.0], [0.0, 0.0, 43.2]], "symbols": "F Ca F F Ca F F Ca F F Ca F F Ca F F Ca F F Ca F F Ca F F Ca F F Ca F F Ca F F Ca F F Ca F F Ca F F Ca F F Ca F F Ca F F Ca F F Ca F F Ca F F Ca F F Ca F F Ca F F Ca F F Ca F F Ca F F Ca F F Ca F F Ca F F Ca F F Ca F F Ca F F Ca F F Ca F F Ca F F Ca F F Ca F F Ca F F Ca F F Ca F F Ca F F Ca F Ti Ti Ti Al Ti Ti Ti Al Ti Ti Ti Al Ti Ti Ti Al Ti Ti Ti Al Ti Ti Ti Al Ti Ti Ti Al Ti Ti Ti Al Ti Ti Ti Al Ti Ti Ti Al Ti Ti Ti Al Ti Ti Ti Al Ti Ti Ti Al Ti Ti Ti Al Ti Ti Ti Al", "substrate_atoms": 126, "positions_from_the_learned_potential_A": [[-5.75, -3.32, 7.19], [-3.84, -2.22, 7.99], [-5.75, -1.11, 8.78], [-3.84, -2.22, 10.33], [-5.76, -1.11, 11.11], [-5.76, -3.32, 11.9], [-5.76, -1.11, 13.47], [-5.76, -3.32, 14.25], [-3.84, -2.22, 15.04], [-5.76, -3.32, 16.6], [-3.84, -2.22, 17.39], [-5.76, -1.11, 18.17], [-3.8, -2.21, 19.8], [-5.75, -1.08, 20.46], [-5.76, -3.32, 21.18], [-5.76, -1.18, 22.84], [-5.75, -3.32, 23.41], [-4.12, -2.36, 24.64], [-7.67, 0.0, 7.19], [-5.75, 1.11, 7.99], [-7.67, 2.22, 8.78], [-5.76, 1.11, 10.33], [-7.68, 2.21, 11.11], [-7.67, -0.0, 11.9], [-7.67, 2.22, 13.47], [-7.67, -0.0, 14.25], [-5.76, 1.11, 15.04], [-7.67, -0.0, 16.6], [-5.76, 1.11, 17.39], [-7.67, 2.22, 18.17], [-5.74, 1.11, 19.78], [-7.7, 2.21, 20.49], [-7.66, 0.07, 21.41], [-7.95, 2.29, 23.26], [-7.41, 0.12, 23.72], [-5.43, 1.3, 23.58], [-3.83, 0.0, 7.19], [-1.92, 1.11, 7.99], [-3.83, 2.22, 8.78], [-1.92, 1.11, 10.33], [-3.84, 2.21, 11.11], [-3.84, -0.0, 11.9], [-3.84, 2.22, 13.47], [-3.84, -0.0, 14.25], [-1.92, 1.11, 15.04], [-3.84, -0.0, 16.6], [-1.92, 1.11, 17.39], [-3.84, 2.22, 18.17], [-1.93, 1.12, 19.78], [-3.84, 2.21, 20.48], [-3.77, 0.01, 21.42], [-3.83, 4.06, 23.56], [-3.83, -0.22, 23.72], [-2.24, 1.28, 23.57], [-5.75, 3.33, 7.19], [-3.84, 4.43, 7.99], [-5.75, 5.54, 8.78], [-3.84, 4.43, 10.33], [-5.76, 5.54, 11.11], [-5.76, 3.32, 11.9], [-5.76, 5.54, 13.47], [-5.76, 3.32, 14.25], [-3.84, 4.43, 15.04], [-5.76, 3.32, 16.6], [-3.84, 4.43, 17.39], [-5.76, 5.54, 18.17], [-3.84, 4.41, 19.79], [-5.74, 5.52, 20.45], [-5.78, 3.25, 21.41], [-5.82, 5.58, 22.82], [-5.95, 3.43, 23.69], [-3.76, 2.2, 25.82], [-9.59, 3.33, 7.19], [-7.67, 4.43, 7.99], [-7.67, -4.43, 8.78], [-7.67, 4.43, 10.33], [-7.68, -4.43, 11.11], [-1.92, 9.97, 11.9], [-7.67, -4.43, 13.47], [0.0, 0.0, 14.25], [-7.67, 4.43, 15.04], [0.0, 0.0, 16.6], [-7.67, 4.43, 17.39], [-7.67, -4.43, 18.17], [-7.69, 4.4, 19.8], [-7.71, -4.43, 20.46], [-0.07, -0.03, 21.4], [-7.6, -4.4, 22.84], [-0.23, 0.17, 23.71], [-7.6, 4.77, 24.66], [-1.91, 3.33, 7.19], [-7.67, -2.22, 7.99], [-1.91, 5.54, 8.78], [-7.67, -2.22, 10.33], [-1.92, 5.54, 11.11], [-1.92, 3.32, 11.9], [-1.92, 5.54, 13.47], [-1.92, 3.32, 14.25], [-7.67, -2.22, 15.04], [-1.92, 3.32, 16.6], [-7.67, -2.22, 17.39], [-1.92, 5.54, 18.17], [-7.7, -2.18, 19.8], [-1.91, 5.55, 20.49], [-1.96, 3.38, 21.42], [-1.72, 5.74, 23.27], [-1.74, 3.44, 23.72], [-7.4, -2.43, 24.65], [-3.83, 6.65, 7.19], [-1.92, 7.75, 7.99], [-1.91, -1.11, 8.78], [-1.92, 7.75, 10.33], [-1.92, -1.11, 11.11], [-3.84, 6.64, 11.9], [-1.92, -1.11, 13.47], [-3.84, 6.65, 14.25], [-1.92, 7.75, 15.04], [-3.84, 6.65, 16.6], [-1.92, 7.75, 17.39], [-1.92, -1.11, 18.17], [-1.92, 7.75, 19.78], [-1.91, -1.12, 20.49], [-3.78, 6.6, 21.4], [-1.83, -1.38, 23.25], [-3.87, 6.37, 23.7], [-1.85, 7.73, 25.6], [-3.43, 0.41, 35.91], [-3.56, 8.31, 35.91], [-4.33, -2.18, 35.9], [-0.57, 1.08, 36.01], [-2.17, 9.41, 33.72], [-2.14, 1.63, 33.72], [-6.98, -4.48, 33.72], [-3.13, -1.14, 33.65], [-3.44, 0.49, 31.4], [-3.48, 8.29, 31.4], [-4.39, -2.22, 31.4], [-0.57, 1.08, 31.4], [-2.19, 9.41, 29.09], [-2.15, 1.6, 29.14], [-6.99, -4.46, 29.07], [-3.14, -1.18, 29.12], [-3.42, 0.49, 27.01], [-3.48, 8.32, 26.92], [-4.23, -2.16, 26.67], [-0.59, 1.12, 26.87], [-7.26, 4.84, 35.91], [-5.48, 2.77, 35.91], [-8.16, 2.25, 35.9], [-4.41, 5.51, 36.01], [-4.09, 3.88, 33.72], [-5.98, 6.06, 33.72], [-3.15, 6.6, 33.72], [-6.96, 3.29, 33.65], [-7.27, 4.92, 31.4], [-5.4, 2.75, 31.4], [-8.22, 2.21, 31.4], [-4.41, 5.51, 31.4], [-4.09, 3.89, 29.13], [-5.99, 6.05, 29.07], [-3.14, 6.59, 29.09], [-7.0, 3.33, 29.12], [-7.3, 4.76, 26.69], [-5.42, 2.73, 27.0], [-8.2, 2.19, 26.93], [-4.44, 5.48, 26.85], [-1.51, 5.95, 35.91], [-7.4, -2.76, 35.91], [-2.41, 3.36, 35.9], [-6.33, -0.03, 36.01], [-6.01, -1.66, 33.72], [-7.9, 0.52, 33.72], [-5.06, 1.06, 33.72], [-1.21, 4.4, 33.65], [-1.52, 6.03, 31.4], [-7.32, -2.79, 31.4], [-2.47, 3.32, 31.4], [-6.33, -0.03, 31.4], [-5.99, -1.66, 29.07], [-7.89, 0.53, 29.09], [-5.07, 1.07, 29.12], [-1.17, 4.42, 29.13], [-1.57, 6.02, 26.93], [-7.47, -2.67, 26.68], [-2.48, 3.32, 27.04], [-6.28, -0.03, 26.86]], "relaxed_positions_A": [[-5.75, -3.32, 7.19], [-3.84, -2.22, 7.99], [-5.75, -1.11, 8.78], [-3.84, -2.22, 10.33], [-5.76, -1.11, 11.11], [-5.76, -3.32, 11.9], [-5.76, -1.11, 13.47], [-5.76, -3.32, 14.25], [-3.84, -2.22, 15.04], [-5.76, -3.32, 16.6], [-3.84, -2.22, 17.39], [-5.76, -1.11, 18.17], [-3.8, -2.22, 19.73], [-5.73, -1.08, 20.48], [-5.76, -3.32, 21.15], [-5.74, -1.2, 22.78], [-5.75, -3.32, 23.43], [-4.04, -2.36, 24.53], [-7.67, 0.0, 7.19], [-5.75, 1.11, 7.99], [-7.67, 2.22, 8.78], [-5.76, 1.11, 10.33], [-7.68, 2.21, 11.11], [-7.67, -0.0, 11.9], [-7.67, 2.22, 13.47], [-7.67, 0.0, 14.25], [-5.76, 1.11, 15.04], [-7.67, 0.0, 16.6], [-5.76, 1.11, 17.39], [-7.67, 2.22, 18.17], [-5.73, 1.13, 19.73], [-7.7, 2.22, 20.55], [-7.63, 0.05, 21.31], [-7.95, 2.28, 23.04], [-7.4, 0.11, 23.65], [-5.42, 1.31, 23.23], [-3.83, 0.0, 7.19], [-1.92, 1.11, 7.99], [-3.83, 2.22, 8.78], [-1.92, 1.11, 10.33], [-3.84, 2.21, 11.11], [-3.84, -0.0, 11.9], [-3.84, 2.22, 13.47], [-3.84, 0.0, 14.25], [-1.92, 1.11, 15.04], [-3.84, 0.0, 16.6], [-1.92, 1.11, 17.39], [-3.84, 2.22, 18.17], [-1.95, 1.12, 19.73], [-3.84, 2.21, 20.57], [-3.79, -0.04, 21.32], [-3.83, 4.04, 23.23], [-3.82, -0.19, 23.68], [-2.25, 1.29, 23.23], [-5.75, 3.33, 7.19], [-3.84, 4.43, 7.99], [-5.75, 5.54, 8.78], [-3.84, 4.43, 10.33], [-5.76, 5.54, 11.11], [-5.76, 3.32, 11.9], [-5.76, 5.54, 13.47], [-5.76, 3.32, 14.25], [-3.84, 4.43, 15.04], [-5.76, 3.32, 16.6], [-3.84, 4.43, 17.39], [-5.76, 5.54, 18.17], [-3.83, 4.4, 19.73], [-5.74, 5.51, 20.47], [-5.81, 3.3, 21.31], [-5.84, 5.58, 22.78], [-5.93, 3.41, 23.67], [-3.78, 2.2, 25.63], [-9.59, 3.33, 7.19], [-7.67, 4.43, 7.99], [-7.67, -4.43, 8.78], [-7.67, 4.43, 10.33], [-7.68, -4.43, 11.11], [-1.92, 9.97, 11.9], [-7.67, -4.43, 13.47], [0.0, 0.0, 14.25], [-7.67, 4.43, 15.04], [0.0, 0.0, 16.6], [-7.67, 4.43, 17.39], [-7.67, -4.43, 18.17], [-7.69, 4.4, 19.73], [-7.71, -4.43, 20.48], [-0.06, 0.02, 21.3], [-7.59, -4.38, 22.79], [-0.23, 0.18, 23.65], [-7.67, 4.69, 24.54], [-1.91, 3.33, 7.19], [-7.67, -2.22, 7.99], [-1.91, 5.54, 8.78], [-7.67, -2.22, 10.33], [-1.92, 5.54, 11.11], [-1.92, 3.32, 11.9], [-1.92, 5.54, 13.47], [-1.92, 3.32, 14.25], [-7.67, -2.22, 15.04], [-1.92, 3.32, 16.6], [-7.67, -2.22, 17.39], [-1.92, 5.54, 18.17], [-7.69, -2.18, 19.73], [-1.9, 5.55, 20.55], [-1.91, 3.38, 21.32], [-1.72, 5.75, 23.05], [-1.76, 3.43, 23.69], [-7.44, -2.33, 24.54], [-3.83, 6.65, 7.19], [-1.92, 7.75, 7.99], [-1.91, -1.11, 8.78], [-1.92, 7.75, 10.33], [-1.92, -1.11, 11.11], [-3.84, 6.64, 11.9], [-1.92, -1.11, 13.47], [-3.84, 6.65, 14.25], [-1.92, 7.75, 15.04], [-3.84, 6.65, 16.6], [-1.92, 7.75, 17.39], [-1.92, -1.11, 18.17], [-1.92, 7.75, 19.75], [-1.91, -1.13, 20.55], [-3.82, 6.58, 21.3], [-1.83, -1.38, 23.03], [-3.88, 6.35, 23.65], [-1.86, 7.73, 25.47], [-3.44, 0.41, 35.82], [-3.57, 8.32, 35.82], [-4.34, -2.17, 35.81], [-0.59, 1.08, 35.92], [-2.19, 9.42, 33.63], [-2.15, 1.63, 33.63], [-7.0, -4.47, 33.63], [-3.14, -1.13, 33.56], [-3.45, 0.5, 31.31], [-3.49, 8.29, 31.31], [-4.4, -2.21, 31.31], [-0.58, 1.09, 31.31], [-2.19, 9.42, 29.0], [-2.15, 1.6, 29.04], [-7.0, -4.45, 28.98], [-3.17, -1.17, 29.05], [-3.43, 0.51, 26.91], [-3.47, 8.34, 26.86], [-4.23, -2.12, 26.6], [-0.62, 1.15, 26.77], [-7.28, 4.84, 35.82], [-5.49, 2.78, 35.82], [-8.18, 2.26, 35.81], [-4.42, 5.51, 35.92], [-4.1, 3.88, 33.63], [-5.99, 6.06, 33.63], [-3.16, 6.61, 33.63], [-6.98, 3.3, 33.56], [-7.28, 4.93, 31.31], [-5.41, 2.75, 31.31], [-8.23, 2.22, 31.31], [-4.42, 5.52, 31.31], [-4.1, 3.89, 29.03], [-6.0, 6.06, 28.99], [-3.16, 6.6, 29.0], [-7.0, 3.34, 29.04], [-7.31, 4.75, 26.61], [-5.42, 2.74, 26.9], [-8.2, 2.17, 26.85], [-4.46, 5.47, 26.76], [-1.52, 5.95, 35.82], [-7.41, -2.76, 35.82], [-2.42, 3.37, 35.81], [-6.34, -0.03, 35.92], [-6.02, -1.66, 33.63], [-7.91, 0.52, 33.63], [-5.08, 1.07, 33.63], [-1.22, 4.41, 33.56], [-1.53, 6.04, 31.31], [-7.33, -2.79, 31.31], [-2.48, 3.32, 31.31], [-6.34, -0.02, 31.31], [-6.01, -1.67, 28.98], [-7.9, 0.53, 29.0], [-5.09, 1.07, 29.03], [-1.17, 4.41, 29.05], [-1.59, 6.03, 26.86], [-7.51, -2.69, 26.61], [-2.5, 3.35, 26.93], [-6.27, -0.03, 26.77]], "largest_force_eV_per_A": 0.031}, "notes_on_the_results": {"warnings": ["The joined cell has rearranged, moving an atom of F in CaF₂ by 2.5 Å, and another search could end elsewhere.", "The crystals have begun to react or mix, and the values include that. These atoms have lost at least half of their shortest bonds to their own crystal, and are bonded to the other: 1 F of CaF₂ (from Ca to Ti)."]}, "run_times": ["structure search with the learned potential PET-MAD and D3 (186 atoms): 403 s on 16 vCPUs (AMD EPYC).", "r²SCAN+rVV10 potentials and edges of a bulk crystal in our DFT code (3 atoms): 9 s on 16 vCPUs (Intel Xeon).", "HSE06 band edges of a bulk crystal in our DFT code (3 atoms): 5 s on 16 vCPUs (Intel Xeon).", "r²SCAN+rVV10 relaxation of a slab in our DFT code, 3 runs (60 to 186 atoms): 64 to 735 s each on 16 vCPUs (Intel Xeon).", "r²SCAN+rVV10 single point of a slab in our DFT code (186 atoms): 290 s on 60 vCPUs (Intel Xeon).", "r²SCAN+rVV10 single point of a slab in our DFT code, 2 runs (60 to 126 atoms): 111 to 243 s each on 16 vCPUs (AMD EPYC, Intel Xeon)."]}